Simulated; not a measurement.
{"material": "amorphous Si₁₈Ga₇Se₅₆.₂Te₁₈.₈", "family": "chalcogenide glasses", "design": {"Ge": 0, "As": 0, "Sb": 0, "Si": 18, "Ga": 7, "chalcogens": {"Se": 75, "Te": 25}}, "nominal_atomic_percent": {"Si": 18, "Ga": 7, "Se": 56.25, "Te": 18.75}, "method": "One small cell of this glass, which a learned potential quenched from the melt. r²SCAN-D3 in the DFT code relaxed the atoms without spin, in a cell whose volume the potential had set, and HSE06 was run on the result. A gap lies between a cell's highest filled and lowest empty levels at Γ. The gap without tail states leaves about four orbitals per hundred atoms out of each band. The formation energy is from the elements' crystals, with no correction. The quench is many orders of magnitude faster than any real melt's, and the glass has no hydrogen or pores, so a deposited film may be denser or lighter. This composition may crystallise or unmix when it is really melted. In tests r²SCAN-D3 lowered the potential's resting cells by 20 to 75 meV/atom, so the potential's structures are approximate.", "check_against_measurements": "None of these values has been checked against measurements.", "atoms_in_the_cell": {"Ga": 6, "Se": 44, "Si": 14, "Te": 15}, "shows_crystalline_order": false, "formation_energy_ev_per_atom": -0.279, "r2scan_gap_ev": 0.537, "r2scan_gap_without_tail_states_ev": 1.477, "hse06_gap_ev": 0.942, "hse06_gap_without_tail_states_ev": 1.995, "relaxation": {"converged": true, "steps": 19, "energy_change_ev": -2.161, "largest_force_left_ev_per_angstrom": 0.05}, "structure_from_the_learned_potential": {"cubic_cell_side_angstrom": 13.726, "positions_angstrom": {"Ga": [[0.646, 2.824, 7.11], [11.431, 10.352, 8.738], [9.503, 9.008, 12.138], [1.488, 10.603, 4.297], [12.235, 0.688, 9.341], [3.465, 7.893, 4.802]], "Se": [[2.867, 3.951, 2.28], [0.553, 4.663, 13.188], [0.812, 11.131, 6.587], [0.747, 0.915, 8.486], [12.806, 13.556, 11.552], [7.038, 2.632, 6.058], [0.321, 2.503, 4.739], [13.529, 10.315, 9.893], [9.208, 6.645, 11.913], [6.847, 8.894, 7.2], [5.436, 6.538, 4.405], [11.502, 5.403, 5.277], [4.231, 0.146, 6.073], [13.076, 4.479, 8.289], [11.71, 3.732, 2.19], [11.251, 8.794, 6.911], [8.324, 4.702, 3.443], [2.692, 4.185, 7.015], [11.116, 12.68, 7.871], [0.923, 12.775, 3.243], [7.937, 9.739, 0.068], [2.501, 5.82, 10.186], [11.624, 9.744, 13.007], [3.082, 8.259, 7.186], [5.794, 8.327, 10.813], [1.242, 8.326, 12.72], [7.462, 13.048, 4.171], [7.533, 3.394, 11.162], [6.248, 12.063, 11.718], [12.581, 6.784, 10.667], [0.033, 8.833, 3.495], [4.344, 0.774, 9.875], [7.184, 13.031, 7.846], [10.508, 1.71, 5.137], [3.951, 11.192, 8.823], [9.149, 0.102, 11.722], [10.459, 2.358, 9.036], [4.134, 5.894, 12.937], [7.663, 1.205, 2.726], [4.388, 9.45, 0.136], [0.857, 7.55, 7.281], [11.045, 2.925, 12.652], [3.381, 2.22, 12.944], [3.767, 10.126, 3.979]], "Si": [[6.51, 0.401, 5.956], [1.348, 5.517, 8.209], [11.988, 3.317, 4.428], [7.538, 8.596, 9.347], [4.193, 12.389, 10.757], [8.538, 2.596, 4.326], [2.738, 4.276, 0.017], [4.916, 13.15, 8.122], [10.499, 5.341, 3.231], [6.132, 9.898, 12.464], [9.523, 2.261, 11.074], [13.074, 8.834, 11.536], [11.096, 0.646, 12.761], [0.847, 6.349, 11.667]], "Te": [[9.012, 6.538, 9.405], [1.496, 6.765, 3.452], [8.714, 8.51, 3.798], [6.473, 6.393, 6.709], [12.805, 12.793, 5.83], [9.058, 10.541, 10.003], [13.314, 11.961, 1.255], [11.061, 13.543, 1.423], [3.501, 1.475, 1.669], [10.397, 10.287, 5.065], [2.245, 12.222, 12.33], [7.187, 3.108, 13.703], [3.821, 11.869, 0.842], [6.157, 5.53, 0.771], [10.486, 7.492, 1.978]]}}, "structure_relaxed_by_dft": {"cubic_cell_side_angstrom": 13.726, "positions_angstrom": {"Ga": [[0.55, 2.808, 6.927], [11.334, 10.248, 8.404], [9.68, 9.292, 12.158], [1.678, 10.402, 4.242], [11.919, 0.364, 9.138], [3.758, 7.894, 5.355]], "Se": [[3.048, 4.229, 2.618], [0.562, 5.414, 13.694], [1.189, 11.061, 6.555], [0.483, 0.643, 8.096], [12.57, 13.092, 11.204], [6.769, 2.536, 5.78], [0.194, 2.335, 4.604], [13.473, 10.177, 9.46], [9.167, 6.962, 11.939], [6.82, 8.971, 7.241], [5.527, 6.42, 4.789], [11.325, 5.191, 5.119], [3.952, 0.195, 6.101], [12.965, 4.351, 8.209], [11.637, 3.518, 2.029], [11.146, 8.609, 6.713], [8.201, 4.447, 3.23], [2.674, 3.976, 7.036], [11.147, 12.483, 7.387], [1.026, 12.507, 3.219], [8.293, 10.421, 0.006], [2.429, 5.258, 10.349], [11.926, 9.594, 12.979], [3.254, 8.228, 7.715], [5.999, 8.788, 10.912], [1.647, 8.617, 12.012], [7.324, 12.902, 4.229], [7.844, 3.643, 10.907], [6.144, 12.521, 11.813], [12.681, 6.707, 10.721], [0.118, 8.569, 3.71], [4.208, 1.1, 9.862], [6.861, 12.993, 7.801], [10.344, 1.544, 4.98], [3.655, 11.458, 9.114], [9.101, 0.35, 12.105], [10.21, 1.981, 8.831], [4.078, 6.144, 13.239], [7.535, 0.879, 2.593], [4.716, 9.71, 0.301], [1.044, 7.411, 7.502], [11.497, 2.872, 12.262], [2.653, 2.455, 13.326], [3.942, 9.85, 4.078]], "Si": [[6.245, 0.323, 5.895], [1.322, 5.192, 8.366], [11.84, 3.129, 4.265], [7.681, 8.857, 9.345], [4.052, 12.794, 10.936], [8.356, 2.364, 4.143], [2.645, 4.613, 0.405], [4.611, 13.301, 8.203], [10.38, 5.138, 3.028], [6.357, 10.361, 12.568], [9.646, 2.282, 11.015], [13.227, 8.878, 11.27], [11.304, 0.609, 12.625], [0.992, 6.449, 11.689]], "Te": [[9.165, 6.821, 9.402], [1.279, 6.697, 4.854], [8.607, 8.379, 3.652], [6.675, 6.361, 7.05], [13.438, 12.942, 5.881], [9.225, 10.784, 9.961], [13.209, 11.48, 1.357], [11.313, 13.429, 1.276], [4.007, 1.966, 1.725], [10.221, 10.147, 4.883], [2.172, 12.485, 12.597], [6.675, 2.984, 13.14], [3.8, 11.971, 1.003], [6.269, 5.358, 0.579], [10.279, 7.264, 1.748]]}}, "run_times": ["a learned potential's quench at 0.5 K/ps in LAMMPS, 4 melts to a run, 4 runs (400 atoms): 4,539 to 4,726 s each on 4 vCPUs (AMD EPYC, Intel Xeon).", "a learned potential's quench of 6 small cells in LAMMPS (80 atoms): 264 s on 4 vCPUs (AMD EPYC).", "r²SCAN-D3 relaxation, 6 runs (77 to 82 atoms): 179 to 562 s each on 16 vCPUs (AMD EPYC, Intel Xeon).", "r²SCAN-D3 single point, 6 runs (77 to 82 atoms): 9 to 19 s each on 16 vCPUs (AMD EPYC, Intel Xeon).", "HSE06 single point, 6 runs (77 to 82 atoms): 26 to 47 s each on 16 vCPUs (AMD EPYC, Intel Xeon)."]}